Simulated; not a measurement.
{"series": "added HBr, on bare amorphous HfO₂", "what_changes": "the coverage", "about": "These values are gathered from the members' own records, and the series may have further members that aren't given here. A pair of members is compared in the methods that have both. The methods disagree on it if two put it in opposite orders, each by more than any stated margin, and it's otherwise too close to tell if one is within that margin. Signs are counted likewise. A percentage is null where the mean size is within the margin. Agreement between methods doesn't show that they're right.", "quantities": [{"quantity": "the mean energy of HBr(g) → HBr(surface, split or whole), in eV", "methods_and_checks": ["r²SCAN+rVV10, on the lowest structures that a search on learned potentials and DFT's relaxations found. A mean or a change counts from the starting surface. RPBE, rev-vdW-DF2 and HSE06 are single points on the r²SCAN+rVV10 structures and lattice, and of those only rev-vdW-DF2 has dispersion. The cell keeps the untreated lattice, so a modified layer can be strained. Energies have no zero-point, thermal or spin–orbit terms, and none is a barrier. These values haven't been checked against measurements."], "members": [{"member": "0.8 per nm²", "note": "The added atoms lie on the surface, and break none of its back bonds. Still whole: 0 of the 1 HBr.", "r²SCAN+rVV10": -2.78, "RPBE": -1.82, "rev-vdW-DF2": -2.44, "HSE06": -2.47}, {"member": "2.5 per nm²", "note": "Back bonds broken in the cell: 1. Added atoms that lie beneath a neighbour, other than H on N, O or a halogen: 0. Still whole: 0 of the 3 HBr. New bonds among the surface's own atoms: 3 Hf–O. A structure with no broken back bond, and no added atom beneath a neighbour, is within 0.01 eV for each added atom, which is too near to rank.", "r²SCAN+rVV10": -2.17, "RPBE": -1.17, "rev-vdW-DF2": -1.85, "HSE06": -1.81}, {"member": "5.0 per nm²", "note": "Back bonds broken in the cell: 6. Added atoms that lie beneath a neighbour, other than H on N, O or a halogen: 0. Atoms other than H, N, O, S and halogens that lie over 1.2 Å from the starting places that they best match: 1 Hf (up to 5.1 Å). Still whole: 0 of the 6 HBr. New bonds among the surface's own atoms: 4 Hf–O. Formed, and still on the surface: 1 H₂O (1 bonded to an atom of the surface).", "r²SCAN+rVV10": -1.75, "RPBE": -0.9, "rev-vdW-DF2": -1.5, "HSE06": -1.4}, {"member": "7.5 per nm²", "note": "Back bonds broken in the cell: 8. Added atoms that lie beneath a neighbour, other than H on N, O or a halogen: 1. Atoms other than H, N, O, S and halogens that lie over 1.2 Å from the starting places that they best match: 1 Hf (up to 5.3 Å; 1 lifted by over 1.5 Å, and at most 3.0). Still whole: 0 of the 9 HBr. New bonds among the surface's own atoms: 4 Hf–O. Formed, and still on the surface: 2 H₂O (2 bonded to an atom of the surface).", "r²SCAN+rVV10": -1.44, "RPBE": -0.63, "rev-vdW-DF2": -1.22, "HSE06": -1.12}, {"member": "10.0 per nm²", "note": "Back bonds broken in the cell: 9. Added atoms that lie beneath a neighbour, other than H on N, O or a halogen: 2. Atoms other than H, N, O, S and halogens that lie over 1.2 Å from the starting places that they best match: 1 Hf (up to 7.2 Å; 1 lifted by over 1.5 Å, and at most 4.2). Still whole: 1 of the 12 HBr. New bonds among the surface's own atoms: 3 Hf–O. Formed, and still on the surface: 4 H₂O (4 bonded to an atom of the surface).", "r²SCAN+rVV10": -1.22, "RPBE": -0.5, "rev-vdW-DF2": -1.03, "HSE06": -0.92}], "agreement": {"margin": 0.03, "all methods": {"on_each_member's_sign": {"agree": 5, "disagree": 0}, "on_each_pair's_order": {"agree": 10, "disagree": 0}}, "RPBE against r²SCAN+rVV10": {"on_each_member's_sign": {"agree": 5, "disagree": 0}, "on_each_pair's_order": {"agree": 10, "disagree": 0}, "mean_difference": 0.868, "mean_absolute_difference_as_percent_of_the_mean_size": 46.4, "mean_absolute_difference_in_changes_between_members_as_percent_of_their_mean_size": 18.4}, "rev-vdW-DF2 against r²SCAN+rVV10": {"on_each_member's_sign": {"agree": 5, "disagree": 0}, "on_each_pair's_order": {"agree": 10, "disagree": 0}, "mean_difference": 0.264, "mean_absolute_difference_as_percent_of_the_mean_size": 14.1, "mean_absolute_difference_in_changes_between_members_as_percent_of_their_mean_size": 10.4}, "HSE06 against r²SCAN+rVV10": {"on_each_member's_sign": {"agree": 5, "disagree": 0}, "on_each_pair's_order": {"agree": 10, "disagree": 0}, "mean_difference": 0.328, "mean_absolute_difference_as_percent_of_the_mean_size": 17.5, "mean_absolute_difference_in_changes_between_members_as_percent_of_their_mean_size": 4.2}}}, {"quantity": "the rise of the vacuum level over the slab's inside, in eV", "methods_and_checks": [{"for": ["0.8 per nm²"], "about": "r²SCAN+rVV10, on the lowest structures that a search on learned potentials and DFT's relaxations found. A mean or a change counts from the starting surface. RPBE, rev-vdW-DF2 and HSE06 are single points on the r²SCAN+rVV10 structures and lattice, and of those only rev-vdW-DF2 has dispersion. The cell keeps the untreated lattice, so a modified layer can be strained. Energies have no zero-point, thermal or spin–orbit terms, and none is a barrier. These values haven't been checked against measurements."}, {"for": ["2.5 per nm²", "5.0 per nm²", "7.5 per nm²", "10.0 per nm²"], "about": "r²SCAN+rVV10, on the lowest structures that a search on learned potentials and DFT's relaxations found. A mean or a change counts from the starting surface. RPBE, rev-vdW-DF2 and HSE06 are single points on the r²SCAN+rVV10 structures and lattice, and of those only rev-vdW-DF2 has dispersion. The cell keeps the untreated lattice, so a modified layer can be strained. Energies have no zero-point, thermal or spin–orbit terms, and none is a barrier. These values haven't been checked against measurements. A rebuilt layer's shift of levels depends on the structure that its search ended in, which all the methods share. In 76 such layers a second search moved it by a mean 22% (0.24 eV) in r²SCAN+rVV10, and by up to 2 eV, with a change of sign. It moved 78 plain overlayers' shifts by a mean 4%, and seven of those by 0.05 to 0.5 eV."}], "members": [{"member": "0.8 per nm²", "r²SCAN+rVV10": 0.13, "RPBE": 0.14, "rev-vdW-DF2": 0.1, "HSE06": 0.14}, {"member": "2.5 per nm²", "r²SCAN+rVV10": 0.07, "RPBE": 0.11, "rev-vdW-DF2": 0.03, "HSE06": 0.06}, {"member": "5.0 per nm²", "r²SCAN+rVV10": 0.37, "RPBE": 0.41, "rev-vdW-DF2": 0.3, "HSE06": 0.36}, {"member": "7.5 per nm²", "r²SCAN+rVV10": 0.73, "RPBE": 0.77, "rev-vdW-DF2": 0.63, "HSE06": 0.75}, {"member": "10.0 per nm²", "r²SCAN+rVV10": 1.15, "RPBE": 1.18, "rev-vdW-DF2": 1.01, "HSE06": 1.19}], "agreement": {"margin": 0.03, "all methods": {"on_each_member's_sign": {"agree": 4, "disagree": 0, "too_close_to_tell": 1}, "on_each_pair's_order": {"agree": 9, "disagree": 0, "too_close_to_tell": 1}}, "RPBE against r²SCAN+rVV10": {"on_each_member's_sign": {"agree": 5, "disagree": 0}, "on_each_pair's_order": {"agree": 9, "disagree": 0, "too_close_to_tell": 1}, "mean_difference": 0.032, "mean_absolute_difference_as_percent_of_the_mean_size": 6.5, "mean_absolute_difference_in_changes_between_members_as_percent_of_their_mean_size": 2.5}, "rev-vdW-DF2 against r²SCAN+rVV10": {"on_each_member's_sign": {"agree": 4, "disagree": 0, "too_close_to_tell": 1}, "on_each_pair's_order": {"agree": 10, "disagree": 0}, "mean_difference": -0.076, "mean_absolute_difference_as_percent_of_the_mean_size": 15.5, "mean_absolute_difference_in_changes_between_members_as_percent_of_their_mean_size": 10.1}, "HSE06 against r²SCAN+rVV10": {"on_each_member's_sign": {"agree": 5, "disagree": 0}, "on_each_pair's_order": {"agree": 10, "disagree": 0}, "mean_difference": 0.01, "mean_absolute_difference_as_percent_of_the_mean_size": 3.7, "mean_absolute_difference_in_changes_between_members_as_percent_of_their_mean_size": 4.7}}}, {"quantity": "the energy to take off H₂O(g), in eV", "methods_and_checks": ["r²SCAN+rVV10. Each value is one local removal from the lowest structure that a search found, with ligands from within 5 Å. What stays behind was only relaxed, so a value is an upper bound, and can jump by several eV between members with the atom that was within reach and how well its hole heals. All the methods share those structures, so their agreement doesn't make such a jump a trend in etching. None has been checked against a measurement. RPBE, rev-vdW-DF2 and HSE06 are single points on the r²SCAN+rVV10 structures and lattice, and of those only rev-vdW-DF2 has dispersion. The cell keeps the untreated lattice, so a modified layer can be strained. Energies have no zero-point, thermal or spin–orbit terms, and none is a barrier."], "members": [{"member": "2.5 per nm²", "note": "Bonds cut: 2 Hf–O and 1 O–H. It had 1 of its 2 ligands, and took 1 from other atoms.", "r²SCAN+rVV10": 1.59, "RPBE": 0.73, "rev-vdW-DF2": 1.37, "HSE06": 1.25}, {"member": "5.0 per nm²", "note": "Bonds cut: 1 Hf–O. It had 2 of its 2 ligands already.", "r²SCAN+rVV10": 1.56, "RPBE": 0.77, "rev-vdW-DF2": 1.36, "HSE06": 1.23}, {"member": "7.5 per nm²", "note": "Bonds cut: 1 Hf–O. It had 2 of its 2 ligands already.", "r²SCAN+rVV10": 0.86, "RPBE": 0.08, "rev-vdW-DF2": 0.67, "HSE06": 0.53}, {"member": "10.0 per nm²", "note": "Bonds cut: 1 Hf–O. It had 2 of its 2 ligands already.", "r²SCAN+rVV10": 1.1, "RPBE": 0.58, "rev-vdW-DF2": 0.97, "HSE06": 0.9}], "agreement": {"margin": 0.03, "all methods": {"on_each_member's_sign": {"agree": 4, "disagree": 0}, "on_each_pair's_order": {"agree": 5, "disagree": 0, "too_close_to_tell": 1}}, "RPBE against r²SCAN+rVV10": {"on_each_member's_sign": {"agree": 4, "disagree": 0}, "on_each_pair's_order": {"agree": 5, "disagree": 0, "too_close_to_tell": 1}, "mean_difference": -0.738, "mean_absolute_difference_as_percent_of_the_mean_size": 57.7, "mean_absolute_difference_in_changes_between_members_as_percent_of_their_mean_size": 38.9}, "rev-vdW-DF2 against r²SCAN+rVV10": {"on_each_member's_sign": {"agree": 4, "disagree": 0}, "on_each_pair's_order": {"agree": 5, "disagree": 0, "too_close_to_tell": 1}, "mean_difference": -0.185, "mean_absolute_difference_as_percent_of_the_mean_size": 14.5, "mean_absolute_difference_in_changes_between_members_as_percent_of_their_mean_size": 10.6}, "HSE06 against r²SCAN+rVV10": {"on_each_member's_sign": {"agree": 4, "disagree": 0}, "on_each_pair's_order": {"agree": 5, "disagree": 0, "too_close_to_tell": 1}, "mean_difference": -0.3, "mean_absolute_difference_as_percent_of_the_mean_size": 23.5, "mean_absolute_difference_in_changes_between_members_as_percent_of_their_mean_size": 15.8}}}, {"quantity": "the energy to take off HfBr₄(g), in eV", "methods_and_checks": ["r²SCAN+rVV10. Each value is one local removal from the lowest structure that a search found, with ligands from within 5 Å. What stays behind was only relaxed, so a value is an upper bound, and can jump by several eV between members with the atom that was within reach and how well its hole heals. All the methods share those structures, so their agreement doesn't make such a jump a trend in etching. None has been checked against a measurement. RPBE, rev-vdW-DF2 and HSE06 are single points on the r²SCAN+rVV10 structures and lattice, and of those only rev-vdW-DF2 has dispersion. The cell keeps the untreated lattice, so a modified layer can be strained. Energies have no zero-point, thermal or spin–orbit terms, and none is a barrier."], "members": [{"member": "5.0 per nm²", "note": "Bonds cut: 3 Hf–O and 3 Hf–Br. It had 3 of its 4 ligands, and took 1 from other atoms.", "r²SCAN+rVV10": 4.81, "RPBE": 1.27, "rev-vdW-DF2": 4.01, "HSE06": 3.05}, {"member": "7.5 per nm²", "note": "Bonds cut: 2 Hf–O and 1 Hf–Br. It had 4 of its 4 ligands already. With the rest in its lowest known form it would be 1.75 eV in r²SCAN+rVV10.", "r²SCAN+rVV10": 2.67, "RPBE": 0.18, "rev-vdW-DF2": 2.2, "HSE06": 1.41}, {"member": "10.0 per nm²", "note": "Bonds cut: 2 Hf–Br. It had 4 of its 4 ligands already.", "r²SCAN+rVV10": 1.76, "RPBE": 0.03, "rev-vdW-DF2": 1.46, "HSE06": 0.85}], "agreement": {"margin": 0.03, "all methods": {"on_each_member's_sign": {"agree": 2, "disagree": 0, "too_close_to_tell": 1}, "on_each_pair's_order": {"agree": 3, "disagree": 0}}, "RPBE against r²SCAN+rVV10": {"on_each_member's_sign": {"agree": 2, "disagree": 0, "too_close_to_tell": 1}, "on_each_pair's_order": {"agree": 3, "disagree": 0}, "mean_difference": -2.59, "mean_absolute_difference_as_percent_of_the_mean_size": 84.0, "mean_absolute_difference_in_changes_between_members_as_percent_of_their_mean_size": 59.3}, "rev-vdW-DF2 against r²SCAN+rVV10": {"on_each_member's_sign": {"agree": 3, "disagree": 0}, "on_each_pair's_order": {"agree": 3, "disagree": 0}, "mean_difference": -0.523, "mean_absolute_difference_as_percent_of_the_mean_size": 17.0, "mean_absolute_difference_in_changes_between_members_as_percent_of_their_mean_size": 16.4}, "HSE06 against r²SCAN+rVV10": {"on_each_member's_sign": {"agree": 3, "disagree": 0}, "on_each_pair's_order": {"agree": 3, "disagree": 0}, "mean_difference": -1.31, "mean_absolute_difference_as_percent_of_the_mean_size": 42.5, "mean_absolute_difference_in_changes_between_members_as_percent_of_their_mean_size": 27.9}}}]}